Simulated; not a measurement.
{"material": "F-43m SiGe(110) on P4/nmm PbBrF(001)", "family": "junctions of semiconductors and insulators", "design": {"substrate": "PbBrF", "film": "SiGe", "fit": 1}, "method": "One abrupt interface between two stoichiometric slabs in vacuum, at 0 K, with the film strained to the substrate. Indices are on the axes of each space group's standard setting. Each crystal was relaxed beforehand in r²SCAN+rVV10 in VASP. The learned potential PET-MAD ranked its faces and endings, and with D3 chose the arrangement, and but for magnetic metals and some other magnets set the film's thinning and inner displacements and each slab's far face, which DFT holds as they are. r²SCAN+rVV10 in our DFT code (PAW, 480 eV, dipole correction) relaxed up to 6 Å on each side of the interface, and the same atoms of each slab alone, for up to three pairs of endings. The values are those of the pair with the highest work of separation less the cost of its two cuts, which is the potential's less what the bare slabs gain in DFT. Band edges are those of the unstrained bulk crystals in HSE06, plus any spin–orbit shift, lined up by the atoms' potentials in each slab's middle, and followed to the interface along any field there. The spin–orbit shifts of PbBrF are HSE06's own, on that build. They're how far the whole zone's edges move, against the mean potential, when the coupling is turned on. The spin–orbit shifts of SiGe are from r²SCAN in VASP. A bare slab's levels follow its field only until a band edge reaches the Fermi level, but the dipole follows it all the way, as the joined cell's levels do.", "check_against_measurements": {"summary": "The valence offsets were compared with published measurements on 103 pairs, whatever face was measured, and the conduction offsets on 40, many of them derived from measured gaps. They were 0.91 and 0.93 eV off (root mean square). Half of the valence offsets were within 0.38 eV, but 19 missed by over 1 eV, and the worst by 3.9 eV. Sorted afterwards, those with a face that is said to be made neutral by a partly filled plane, or with a warning of a field, did no better than predicting no change, and those with a gap of over 6 eV were about 1.2 eV off. The work and the dipole are unchecked. About a fifth of the library was added after this comparison: most of its magnets, ordered alloys and semimetals, every crystal of over 24 atoms, and those with Pr, Nd or a noble gas.", "properties": {"valence offset": {"bar": "missed, with a mean error in a change of 0.92 eV, against a bar of 0.35 and 1.76 for predicting no change", "least_change_taken_as_resolved": "0.95 eV"}, "conduction offset": {"bar": "missed, with a mean error in a change of 0.70 eV, against a bar of 0.35 and 1.42 for predicting no change", "least_change_taken_as_resolved": "0.95 eV"}}}, "known_limit": "Our DFT code often warns that a k-mesh, which is shifted off Γ, lacks the crystal's symmetry. For 107 bulk crystals with that warning, the HSE06 gaps were within 0.1 eV of VASP's. Its effect on the slabs is untested.", "warnings": ["Nothing tests how far the two crystals would react in time, or whether this interface could be grown. Other faces, endings or oxygen contents can give very different values."], "caution": "Some of these results are doubtful; see the notes after them.", "substrate": {"formula": "PbBrF", "space_group": "P4/nmm", "lattice_lengths_A": [4.174, 4.174, 7.55], "face": "(001)", "cells_in_the_ending": 1, "outer_planes_before_relaxing": "Br, Pb at 1.2 Å, F₂ at 2.6 Å", "on_the_relaxed_bare_face": "each element's outermost atom lies at a depth of 0.0 Å for Br, 1.3 Å for Pb and 2.7 Å for F", "hse06_gap_eV": 3.18, "r2scan_rvv10_gap_without_spin_orbit_coupling_eV": 2.93, "spin_orbit_coupling_included": true, "bare_ionisation_energy_eV": 7.61, "bare_electron_affinity_eV": 4.42}, "film": {"formula": "SiGe", "space_group": "F-43m", "lattice_lengths_A": [5.53, 5.53, 5.53], "face": "(110)", "cells_in_the_ending": 1, "outer_planes_before_relaxing": "SiGe, SiGe at 2.0 Å", "on_the_relaxed_bare_face": "each element's outermost atom lies at a depth of 0.0 Å for Ge and 0.9 Å for Si", "note": "The lattice lengths are the unstrained crystal's, and the bare levels the strained film's.", "hse06_gap_eV": 1.01, "r2scan_rvv10_gap_without_spin_orbit_coupling_eV": 0.72, "spin_orbit_coupling_included": true, "bare_ionisation_energy_eV": 5.08, "bare_electron_affinity_eV": 4.07}, "fit": "5 cells of SiGe(110) on 6 of PbBrF(001), with [1-11] along [120], in 104.5 Å² and 238 atoms; the film is strained by +1.3% and −4.5% in the plane and +0.6% along its normal", "values": {"valence_offset_eV": 2.52, "conduction_offset_eV": 0.34, "work_of_separation_J_per_m2": 0.2, "shortest_distance_across_A": 2.47, "interface_dipole_eV": -0.06, "alignment": "staggered (type II), with the lower conduction edge in PbBrF and the higher valence edge in SiGe"}, "standard_errors": {}, "definitions": {"valence_offset_eV": "The film's valence edge less the substrate's.", "conduction_offset_eV": "The film's conduction edge less the substrate's.", "work_of_separation_J_per_m2": "The energy to part the interface into two relaxed slabs, with the film still strained.", "shortest_distance_across_A": "The shortest distance between an atom of the substrate and one of the film.", "interface_dipole_eV": "How far joining raises the film's levels against the substrate's, from where a common vacuum level puts them."}, "search": ["the learned potential PET-MAD, with D3's dispersion, relaxed 32 placings, and has a work of separation of 0.20 J/m² for this one", "PbBrF ends, before relaxing and in one cell of its face, in Br, Pb at 1.2 Å, F₂ at 2.6 Å", "SiGe ends, before relaxing and in one cell of its face, in SiGe, SiGe at 2.0 Å", "the far face of SiGe, away from the interface, is capped with hydrogen, which the count of atoms includes"], "other_endings": [], "bonding": "shortest distance across 2.47 Å (Si–Br, the film's atom first); contacts within 1.17 times their covalent radii and 0.7 Å of both atoms' shortest: Si–Br 1.0 per nm² at 2.47 Å, Ge–Br 1.0 per nm² at 2.72 Å, Si–Pb 1.0 per nm² at 2.85 Å", "structure": {"cell_A": [[4.174, 8.348, 0.0], [-8.348, 8.348, 0.0], [0.0, 0.0, 60.48]], "symbols": "Br Pb F F Pb Br Br Pb F F Pb Br Br Pb F F Pb Br Br Pb F F Pb Br Br Pb F F Pb Br Br Pb F F Pb Br Br Pb F F Pb Br Br Pb F F Pb Br Br Pb F F Pb Br Br Pb F F Pb Br Br Pb F F Pb Br Br Pb F F Pb Br Br Pb F F Pb Br Br Pb F F Pb Br Br Pb F F Pb Br Br Pb F F Pb Br Br Pb F F Pb Br Br Pb F F Pb Br Ge Si Ge Si Ge Si Ge Si Ge Si Ge Si Ge Si Ge Si Ge Si Ge Si Ge Si Ge Si H H Ge Si Ge Si Ge Si Ge Si Ge Si Ge Si Ge Si Ge Si Ge Si Ge Si Ge Si Ge Si H H Ge Si Ge Si Ge Si Ge Si Ge Si Ge Si Ge Si Ge Si Ge Si Ge Si Ge Si Ge Si H H Ge Si Ge Si Ge Si Ge Si Ge Si Ge Si Ge Si Ge Si Ge Si Ge Si Ge Si Ge Si H H Ge Si Ge Si Ge Si Ge Si Ge Si Ge Si Ge Si Ge Si Ge Si Ge Si Ge Si Ge Si H H", "substrate_atoms": 108, "positions_from_the_learned_potential_A": [[-2.08, 4.18, 7.1], [-4.18, 6.26, 8.38], [-4.17, 4.18, 9.84], [-2.08, 6.26, 9.84], [-2.09, 4.18, 11.3], [-4.17, 6.26, 12.51], [-2.09, 4.17, 14.77], [-4.17, 6.26, 15.96], [-0.0, 12.52, 17.42], [-2.09, 6.26, 17.42], [-2.09, 4.17, 18.87], [-4.17, 6.26, 20.06], [-2.09, 4.17, 22.32], [-4.24, 6.24, 23.56], [-3.94, 4.21, 24.9], [-2.03, 6.28, 24.94], [-2.07, 4.24, 26.3], [-3.96, 6.2, 27.54], [-2.08, 8.35, 7.1], [-4.18, 10.43, 8.38], [-4.17, 8.35, 9.84], [-2.08, 10.44, 9.84], [-2.09, 8.35, 11.3], [-4.17, 10.44, 12.51], [-2.09, 8.35, 14.77], [-4.17, 10.44, 15.96], [-4.17, 8.35, 17.42], [-2.09, 10.44, 17.42], [-2.09, 8.35, 18.87], [-4.17, 10.44, 20.06], [-2.09, 8.35, 22.32], [-4.15, 10.48, 23.57], [-4.26, 8.39, 25.02], [-2.13, 10.36, 24.87], [-2.05, 8.43, 26.35], [-4.38, 10.54, 27.89], [-2.08, 12.53, 7.1], [-4.18, 14.6, 8.38], [-4.17, 12.53, 9.84], [-6.26, 6.26, 9.84], [-2.09, 12.52, 11.3], [-4.17, 14.61, 12.51], [-2.09, 12.52, 14.77], [-4.17, 14.61, 15.96], [-4.17, 12.52, 17.42], [-2.09, 14.61, 17.42], [-2.09, 12.52, 18.87], [-4.17, 14.61, 20.06], [-2.09, 12.52, 22.32], [-4.12, 14.58, 23.59], [-4.38, 12.53, 25.02], [-6.28, 6.34, 25.02], [-2.11, 12.58, 27.71], [-4.5, 14.57, 28.08], [-6.26, 8.35, 7.1], [-0.0, 2.08, 8.38], [-8.35, 8.35, 9.84], [-6.26, 10.44, 9.84], [-6.26, 8.35, 11.3], [-0.0, 2.09, 12.51], [-6.26, 8.35, 14.77], [-0.0, 2.09, 15.96], [0.0, 0.0, 17.42], [-6.26, 10.44, 17.42], [-6.26, 8.35, 18.87], [-0.0, 2.09, 20.06], [-6.26, 8.35, 22.32], [-0.0, 2.06, 23.45], [-4.14, 16.65, 25.09], [-6.36, 10.37, 25.13], [-6.21, 8.27, 26.43], [-0.02, 1.48, 28.38], [-6.26, 12.53, 7.1], [-0.0, 6.26, 8.38], [0.0, 4.18, 9.84], [2.09, 6.26, 9.84], [2.09, 4.18, 11.3], [0.0, 6.26, 12.51], [2.09, 4.17, 14.77], [0.0, 6.26, 15.96], [-0.0, 4.17, 17.42], [2.09, 6.26, 17.42], [2.09, 4.17, 18.87], [0.0, 6.26, 20.06], [2.09, 4.17, 22.32], [-0.02, 6.26, 23.37], [0.02, 4.15, 24.96], [2.09, 6.26, 25.03], [-6.25, 12.5, 26.39], [-0.09, 6.56, 27.69], [2.09, 8.35, 7.1], [-0.0, 10.43, 8.38], [0.0, 8.35, 9.84], [-2.08, 2.09, 9.84], [2.09, 8.35, 11.3], [-0.0, 10.44, 12.51], [2.09, 8.35, 14.77], [-0.0, 10.44, 15.96], [-0.0, 8.35, 17.42], [2.09, 10.44, 17.42], [2.09, 8.35, 18.87], [-0.0, 10.44, 20.06], [2.09, 8.35, 22.32], [-0.07, 10.49, 23.55], [0.01, 8.34, 24.91], [-1.96, 2.07, 24.99], [2.01, 8.3, 26.32], [-0.03, 10.48, 27.35], [-2.24, 5.73, 52.13], [-3.28, 3.63, 52.14], [0.68, 4.07, 50.2], [-2.86, 6.96, 50.2], [-2.25, 5.74, 48.24], [0.06, 5.29, 48.24], [0.67, 4.07, 46.27], [-2.86, 6.95, 46.27], [-2.25, 5.74, 44.31], [0.06, 5.28, 44.31], [-1.83, 9.07, 42.34], [-2.86, 6.95, 42.34], [-2.25, 5.74, 40.37], [0.06, 5.28, 40.37], [0.67, 4.07, 38.41], [-2.86, 6.95, 38.41], [-2.25, 5.74, 36.44], [0.06, 5.28, 36.44], [0.66, 4.09, 34.45], [-2.86, 6.96, 34.49], [-2.26, 5.74, 32.52], [0.08, 5.28, 32.43], [0.56, 4.36, 30.23], [-3.14, 7.32, 30.95], [-2.64, 6.53, 53.38], [1.29, 11.2, 53.35], [-4.74, 10.74, 52.13], [-5.78, 8.64, 52.14], [-1.83, 9.08, 50.2], [-5.36, 11.97, 50.2], [-4.75, 10.75, 48.24], [-2.44, 10.3, 48.24], [-1.83, 9.07, 46.27], [-5.36, 11.96, 46.27], [-4.75, 10.74, 44.31], [-2.44, 10.29, 44.31], [-4.34, 14.08, 42.34], [-5.36, 11.96, 42.34], [-4.75, 10.74, 40.37], [-2.44, 10.29, 40.37], [-1.83, 9.07, 38.41], [-5.36, 11.96, 38.41], [-4.75, 10.74, 36.44], [-2.44, 10.29, 36.44], [-1.83, 9.08, 34.46], [-5.37, 11.95, 34.46], [-4.73, 10.63, 32.56], [-2.38, 10.22, 32.41], [-1.94, 9.22, 30.23], [-5.67, 12.1, 30.98], [-5.14, 11.54, 53.38], [-5.39, 7.86, 53.35], [1.1, 7.4, 52.13], [0.06, 5.3, 52.14], [-4.33, 14.09, 50.2], [0.48, 8.63, 50.2], [1.09, 7.41, 48.24], [3.4, 6.96, 48.24], [-4.34, 14.08, 46.27], [0.48, 8.62, 46.27], [1.09, 7.41, 44.31], [3.4, 6.95, 44.31], [1.51, 10.74, 42.34], [0.48, 8.62, 42.34], [1.09, 7.41, 40.37], [3.4, 6.95, 40.37], [-4.34, 14.08, 38.41], [0.48, 8.62, 38.41], [1.09, 7.41, 36.44], [3.4, 6.95, 36.44], [-4.34, 14.1, 34.45], [0.48, 8.63, 34.49], [1.07, 7.43, 32.51], [3.4, 7.04, 32.48], [-4.16, 13.86, 30.83], [0.28, 9.08, 30.97], [0.7, 8.2, 53.38], [0.45, 4.52, 53.35], [-1.41, 12.41, 52.13], [-2.44, 10.31, 52.14], [1.51, 10.75, 50.2], [-2.02, 13.64, 50.2], [-1.41, 12.42, 48.24], [-3.27, 3.62, 48.24], [1.51, 10.74, 46.27], [-2.02, 13.63, 46.27], [-1.41, 12.41, 44.31], [-3.27, 3.61, 44.31], [-5.17, 7.41, 42.34], [-2.02, 13.63, 42.34], [-1.41, 12.41, 40.37], [-3.27, 3.61, 40.37], [1.51, 10.74, 38.41], [-2.02, 13.63, 38.41], [-1.41, 12.41, 36.44], [-3.27, 3.61, 36.44], [1.52, 10.75, 34.49], [-2.03, 13.62, 34.46], [-1.41, 12.38, 32.51], [-3.27, 3.58, 32.51], [1.37, 11.06, 30.31], [-1.86, 13.51, 30.44], [-1.8, 13.21, 53.38], [-2.05, 9.53, 53.35], [0.26, 0.72, 52.13], [3.4, 6.97, 52.14], [-5.17, 7.41, 50.2], [-0.35, 1.95, 50.2], [0.26, 0.73, 48.24], [-5.78, 8.63, 48.24], [-5.17, 7.41, 46.27], [-0.35, 1.94, 46.27], [0.25, 0.73, 44.31], [-5.78, 8.62, 44.31], [0.67, 4.07, 42.34], [-0.35, 1.94, 42.34], [0.25, 0.73, 40.37], [-5.78, 8.62, 40.37], [-5.17, 7.41, 38.41], [-0.35, 1.94, 38.41], [0.25, 0.73, 36.44], [-5.78, 8.62, 36.44], [-5.18, 7.39, 34.48], [-0.34, 1.95, 34.45], [0.3, 0.79, 32.44], [-5.75, 8.5, 32.44], [-5.38, 7.51, 30.24], [-0.49, 2.25, 30.65], [-0.13, 1.52, 53.38], [-4.55, 14.54, 53.35]], "relaxed_positions_A": [[-2.08, 4.18, 7.1], [-4.18, 6.26, 8.38], [-4.17, 4.18, 9.84], [-2.08, 6.26, 9.84], [-2.09, 4.18, 11.3], [-4.17, 6.26, 12.51], [-2.09, 4.17, 14.77], [-4.17, 6.26, 15.96], [0.0, 12.52, 17.42], [-2.09, 6.26, 17.42], [-2.09, 4.17, 18.87], [-4.17, 6.26, 20.06], [-2.09, 4.17, 22.32], [-4.23, 6.25, 23.6], [-3.93, 4.21, 24.88], [-2.03, 6.3, 24.95], [-2.07, 4.23, 26.3], [-3.99, 6.18, 27.48], [-2.08, 8.35, 7.1], [-4.18, 10.43, 8.38], [-4.17, 8.35, 9.84], [-2.08, 10.44, 9.84], [-2.09, 8.35, 11.3], [-4.17, 10.44, 12.51], [-2.09, 8.35, 14.77], [-4.17, 10.44, 15.96], [-4.17, 8.35, 17.42], [-2.09, 10.44, 17.42], [-2.09, 8.35, 18.87], [-4.17, 10.44, 20.06], [-2.09, 8.35, 22.32], [-4.15, 10.49, 23.58], [-4.28, 8.42, 25.04], [-2.15, 10.35, 24.87], [-2.05, 8.43, 26.37], [-4.49, 10.6, 27.98], [-2.08, 12.53, 7.1], [-4.18, 14.6, 8.38], [-4.17, 12.53, 9.84], [-6.26, 6.26, 9.84], [-2.09, 12.52, 11.3], [-4.17, 14.61, 12.51], [-2.09, 12.52, 14.77], [-4.17, 14.61, 15.96], [-4.17, 12.52, 17.42], [-2.09, 14.61, 17.42], [-2.09, 12.52, 18.87], [-4.17, 14.61, 20.06], [-2.09, 12.52, 22.32], [-4.13, 14.58, 23.6], [-4.41, 12.53, 25.04], [-6.3, 6.37, 25.0], [-2.13, 12.55, 27.73], [-4.56, 14.59, 28.2], [-6.26, 8.35, 7.1], [-0.0, 2.08, 8.38], [-8.35, 8.35, 9.84], [-6.26, 10.44, 9.84], [-6.26, 8.35, 11.3], [0.0, 2.09, 12.51], [-6.26, 8.35, 14.77], [0.0, 2.09, 15.96], [0.0, 0.0, 17.42], [-6.26, 10.44, 17.42], [-6.26, 8.35, 18.87], [0.0, 2.09, 20.06], [-6.26, 8.35, 22.32], [-0.0, 2.07, 23.45], [-4.14, 16.65, 25.1], [-6.37, 10.39, 25.15], [-6.22, 8.28, 26.43], [-0.06, 1.5, 28.32], [-6.26, 12.53, 7.1], [-0.0, 6.26, 8.38], [0.0, 4.18, 9.84], [2.09, 6.26, 9.84], [2.09, 4.18, 11.3], [0.0, 6.26, 12.51], [2.09, 4.17, 14.77], [0.0, 6.26, 15.96], [0.0, 4.17, 17.42], [2.09, 6.26, 17.42], [2.09, 4.17, 18.87], [0.0, 6.26, 20.06], [2.09, 4.17, 22.32], [-0.03, 6.27, 23.39], [0.02, 4.16, 24.94], [2.1, 6.27, 25.03], [-6.29, 12.51, 26.39], [-0.1, 6.58, 27.69], [2.09, 8.35, 7.1], [-0.0, 10.43, 8.38], [0.0, 8.35, 9.84], [-2.08, 2.09, 9.84], [2.09, 8.35, 11.3], [0.0, 10.44, 12.51], [2.09, 8.35, 14.77], [0.0, 10.44, 15.96], [0.0, 8.35, 17.42], [2.09, 10.44, 17.42], [2.09, 8.35, 18.87], [0.0, 10.44, 20.06], [2.09, 8.35, 22.32], [-0.06, 10.5, 23.58], [-0.01, 8.33, 24.92], [-1.96, 2.06, 24.98], [2.0, 8.31, 26.32], [-0.01, 10.48, 27.31], [-2.22, 5.71, 52.06], [-3.26, 3.62, 52.08], [0.69, 4.06, 50.13], [-2.84, 6.95, 50.13], [-2.23, 5.72, 48.17], [0.08, 5.27, 48.17], [0.69, 4.05, 46.21], [-2.84, 6.94, 46.21], [-2.23, 5.72, 44.24], [0.08, 5.27, 44.24], [-1.81, 9.06, 42.28], [-2.84, 6.94, 42.28], [-2.23, 5.72, 40.31], [0.08, 5.27, 40.31], [0.69, 4.05, 38.34], [-2.84, 6.94, 38.34], [-2.23, 5.72, 36.38], [0.08, 5.27, 36.38], [0.67, 4.07, 34.39], [-2.83, 6.94, 34.41], [-2.23, 5.71, 32.42], [0.12, 5.27, 32.38], [0.54, 4.3, 30.16], [-3.14, 7.34, 30.93], [-2.62, 6.52, 53.31], [1.31, 11.19, 53.29], [-4.73, 10.72, 52.06], [-5.77, 8.63, 52.08], [-1.81, 9.07, 50.13], [-5.34, 11.96, 50.13], [-4.73, 10.73, 48.17], [-2.42, 10.28, 48.17], [-1.81, 9.06, 46.21], [-5.34, 11.95, 46.21], [-4.74, 10.73, 44.24], [-2.42, 10.28, 44.24], [-4.32, 14.07, 42.28], [-5.34, 11.95, 42.28], [-4.74, 10.73, 40.31], [-2.42, 10.28, 40.31], [-1.81, 9.06, 38.34], [-5.34, 11.95, 38.34], [-4.74, 10.73, 36.38], [-2.42, 10.28, 36.38], [-1.83, 9.07, 34.4], [-5.37, 11.95, 34.42], [-4.72, 10.62, 32.51], [-2.39, 10.28, 32.4], [-1.96, 9.28, 30.22], [-5.69, 12.07, 30.92], [-5.13, 11.52, 53.31], [-5.37, 7.85, 53.29], [1.12, 7.38, 52.06], [0.08, 5.29, 52.08], [-4.32, 14.08, 50.13], [0.5, 8.62, 50.13], [1.11, 7.39, 48.17], [3.42, 6.94, 48.17], [-4.32, 14.07, 46.21], [0.5, 8.61, 46.21], [1.11, 7.39, 44.24], [3.42, 6.94, 44.24], [1.52, 10.73, 42.28], [0.5, 8.61, 42.28], [1.11, 7.39, 40.31], [3.42, 6.94, 40.31], [-4.32, 14.07, 38.34], [0.5, 8.61, 38.34], [1.11, 7.39, 36.38], [3.42, 6.94, 36.38], [-4.32, 14.07, 34.4], [0.49, 8.63, 34.43], [1.1, 7.41, 32.43], [3.42, 7.01, 32.44], [-4.15, 13.82, 30.78], [0.28, 9.06, 30.95], [0.72, 8.19, 53.31], [0.47, 4.51, 53.29], [-1.39, 12.39, 52.06], [-2.43, 10.3, 52.08], [1.53, 10.74, 50.13], [-2.01, 13.63, 50.13], [-1.4, 12.4, 48.17], [-3.26, 3.6, 48.17], [1.52, 10.73, 46.21], [-2.0, 13.62, 46.21], [-1.4, 12.4, 44.24], [-3.26, 3.6, 44.24], [-5.15, 7.39, 42.28], [-2.0, 13.62, 42.28], [-1.4, 12.4, 40.31], [-3.26, 3.6, 40.31], [1.52, 10.73, 38.34], [-2.0, 13.62, 38.34], [-1.4, 12.4, 36.38], [-3.26, 3.6, 36.38], [1.53, 10.74, 34.42], [-2.01, 13.62, 34.42], [-1.4, 12.41, 32.47], [-3.27, 3.58, 32.46], [1.4, 11.02, 30.28], [-1.84, 13.53, 30.4], [-1.79, 13.19, 53.31], [-2.03, 9.52, 53.29], [0.28, 0.71, 52.06], [3.42, 6.96, 52.08], [-5.15, 7.4, 50.13], [-0.34, 1.94, 50.13], [0.27, 0.71, 48.17], [-5.76, 8.61, 48.17], [-5.15, 7.39, 46.21], [-0.34, 1.93, 46.21], [0.27, 0.71, 44.24], [-5.76, 8.61, 44.24], [0.69, 4.05, 42.28], [-0.34, 1.93, 42.28], [0.27, 0.71, 40.31], [-5.76, 8.61, 40.31], [-5.15, 7.39, 38.34], [-0.34, 1.93, 38.34], [0.27, 0.71, 36.38], [-5.76, 8.61, 36.38], [-5.15, 7.38, 34.42], [-0.32, 1.93, 34.38], [0.34, 0.74, 32.38], [-5.71, 8.49, 32.39], [-5.35, 7.5, 30.16], [-0.48, 2.21, 30.65], [-0.12, 1.51, 53.31], [-4.54, 14.52, 53.29]], "largest_force_eV_per_A": 0.048}, "notes_on_the_results": {"warnings": ["The slab of SiGe carries a field, by which its levels are put 0.14 eV higher at the interface than in its middle. The values are less sure for that.", "Alone, the slab of SiGe has states deep in its gap, as a face that isn't fully reconstructed does. Its bare levels, the dipole and the work may therefore be far from a real surface's, and so may the line-up where the crystals hardly bond.", "The joined cell has next to no gap in r²SCAN, so the offsets depend on how the states there are filled.", "The joined cell has rearranged, moving an atom of Pb in PbBrF by 1.3 Å, and another search could end elsewhere.", "The crystals have begun to react or mix, and the values include that. These atoms have lost at least half of their shortest bonds to their own crystal, and are bonded to the other: 1 Pb of PbBrF (from F to Si).", "The comparison with measurements had no search of the whole zone, and took every spin–orbit shift from r²SCAN, so it doesn't test how the edges of PbBrF are found here."]}, "run_times": ["structure search with the learned potential PET-MAD and D3 (238 atoms): 668 s on 16 vCPUs (AMD EPYC).", "r²SCAN+rVV10 potentials and edges of a bulk crystal in our DFT code, 2 runs (2 to 6 atoms): 3 to 6 s each on 16 vCPUs (AMD EPYC).", "HSE06 band edges of a bulk crystal in our DFT code, 2 runs (2 to 6 atoms): 4 to 7 s each on 16 vCPUs (AMD EPYC).", "r²SCAN+rVV10 relaxation of a slab in our DFT code, 3 runs (108 to 238 atoms): 117 to 1,212 s each on 16 vCPUs (AMD EPYC, Intel Xeon).", "r²SCAN+rVV10 single point of a slab in our DFT code (238 atoms): 329 s on 60 vCPUs (Intel Xeon).", "r²SCAN+rVV10 single point of a slab in our DFT code, 2 runs (108 to 130 atoms): 115 to 186 s each on 16 vCPUs (Intel Xeon).", "HSE06 band edges of PbBrF, at listed points and over the zone, in our DFT code (6 atoms): 11 s on 16 vCPUs (AMD EPYC).", "HSE06 band edges of PbBrF over the zone, without and with spin–orbit coupling, each started from r²SCAN, in our DFT code (6 atoms): 114 s on 16 vCPUs (Intel Xeon).", "HSE06 band edges of SiGe, at listed points and over the zone, in our DFT code (2 atoms): 6 s on 16 vCPUs (AMD EPYC)."]}